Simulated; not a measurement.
{"formula": "Ag2Po", "space_group": "P2_1/c", "property": "plasma frequency and Fermi velocity", "method": {"name": "r²SCAN", "program": "The DFT code and BoltzTraP2 26.3.1", "known_error": "In our tests on 28 metals, its plasma frequencies missed the measured ones by 13% in the median and were mostly too high, most of all in the magnets Fe and FeSn, at 1.7 and 2.6 times the measured."}, "notes": ["BoltzTraP2 interpolated the bands from 3948 irreducible k-points. The sums over the Fermi surface are at 300 K, without spin–orbit coupling. The plasma frequency is Drude's, unscreened. All electrons are taken to have one mean free path λ, which isn't calculated. Correlations that make electrons heavier are left out.", "The remaining notes are on the crystal's structure and ground state.", "Nearly all the compounds of Po from which the hull is built are copies of like elements' compounds, so a missing competing phase is likelier than usual."], "caution": "Some of these results are doubtful; see the notes after them.", "values": {"plasma_frequency_eV": 0.89, "rms_fermi_velocity_1e5_m_per_s": 3.33, "resistivity_times_mean_free_path_1e-16_ohm_m2": 238, "lowest_plasma_frequency_eV": 0.79, "highest_plasma_frequency_eV": 0.96, "resistivity_times_mean_free_path_along_best_axis_1e-16_ohm_m2": 217, "resistivity_times_mean_free_path_along_worst_axis_1e-16_ohm_m2": 250}, "structure": {"cell": {"a": 8.337, "b": 4.586, "c": 9.367, "beta": 125.27}, "sites": [["Ag", "4e", 0.0323, 0.1108, 0.3737], ["Ag", "4e", 0.3237, 0.6403, 0.4729], ["Po", "4e", 0.2797, 0.143, 0.2396]], "relaxed_in": "r²SCAN", "starting_structure": "a guess, made by putting other elements into another crystal's structure, with its cell estimated from like compounds, by learned potentials and a fit to DFT's volumes"}, "ground_state": {"method": "r²SCAN", "program": "dft", "energy_above_hull_meV_per_atom": 7, "magnetic_order": "none"}, "notes_on_the_results": {"notes": ["The plasma frequency is 0.96 eV at 2° from c, 0.90 along b and 0.79 at 2° from the normal to the bc plane, with a root mean square of 0.89. On their own k-mesh, these sums have 0.066 states per eV and atom at the Fermi level.", "The resistivity times λ is 217 × 10⁻¹⁶ Ω m² at 7° from the normal to the ab plane, 249 along b and 250 at 7° from a, with a harmonic mean of 238.", "In this method it has few carriers, whose number rests on a slight overlap of the bands, so these figures are only rough.", "The remaining notes are on the crystal's structure and ground state.", "The ground state's bands, in r²SCAN, touch or overlap only slightly, and that functional can close a real gap.", "Spin–orbit coupling takes the ground state's density of states at the Fermi level from 0.06 to 0.04 per eV per atom."]}, "run_times": {"this_property": ["r²SCAN single point with band energies, 14 runs (12 atoms, 144 k-points): from 35 s (bands at 78 k-points) to 4.1 min (bands at 789 k-points) on 16 vCPUs (Intel Xeon), summing to 28 min.", "BoltzTraP2, band interpolation and Boltzmann transport, 4 runs (12 atoms, 5 bands): from 3 s (534 irreducible k-points) to 10 s (1,456 irreducible k-points) on 4 vCPUs (AMD EPYC), summing to 21 s.", "BoltzTraP2, band interpolation and Boltzmann transport (12 atoms, 5 bands, 3,948 irreducible k-points): 33 s on 32 vCPUs (Intel Xeon).", "Together these used 7.8 vCPU-hours."]}}